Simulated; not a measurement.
{"series": "Pt clusters on Ti(0001)", "what_changes": "the number of atoms", "about": "These values are gathered from the members' own records, and the series may have further members that aren't given here. A pair of members is compared in the methods that have both. The methods disagree on it if two put it in opposite orders, each by more than any stated margin, and it's otherwise too close to tell if one is within that margin. Signs are counted likewise. A percentage is null where the mean size is within the margin. Agreement between methods doesn't show that they're right.", "quantities": [{"quantity": "binding of the last atom, against a lone adatom, in eV", "methods_and_checks": ["Slab DFT in our DFT code, on the lowest flat and heaped clusters that a search with learned potentials and DFT found. Each semilocal method relaxed those, and any hybrid's or VASP's values are single points. A positive binding is a gain. One that breaks or much stretches a bond of the slab counts as reacted, and is used only where no other was found, or where most clusters react. A cluster is heaped if an atom sits on top of others, or stands over 1.2 Å above one and clearly further from the slab, so an upright one counts. Any other is called flat, and can be tilted, puckered or even three-dimensional. Either may be a saddle. This method missed our own marks against measurements. In r²SCAN+rVV10, dimers' binding on metals had a median error of 47% (0.09 eV; always guessing the measured median gives 34%), too strong in 6 of 14, with the right sign in 10 of 11 changes over 0.1 eV. Lone atoms' binding, nearly all on metals, had a median error of 26% (0.53 eV; always guessing the measured median gives 15%), too strong in 21 of 26, with the right sign in 48 of 62 changes over 0.1 eV. Whether the flat cluster of six is the lower gave the observed wetting in 50 of 59 pairs, and wrongly said 'wets' in 9 and 'does not wet' in 0, while guessing that metals alone are wetted gets 50. No nitride, silica or passivated face was among these. The search can miss a form's lowest cluster, and the slab, its mesh or a sheet's cell can be too small. A search of twice the effort from another seed, on 25 random pairs whose surface mostly stays intact, ended over 0.1 eV lower for 8 of 129 structures and as much higher for 1 (by at most 1.2 eV, or 11% of that one's binding against free atoms). It found 6 forms that the first hadn't, and missed 3. With a denser mesh (and a metal one layer thicker) or a wider sheet, the binding per atom of 12 clusters of four against free atoms moved by at most 0.09 eV (2%). Heaped less flat moved by at most 0.11 eV (10% of its mean size), but for one case whose new search missed the lowest heap, by 2.0 eV."], "members": [{"member": "2 atoms", "note": "Its own record lists doubts.", "PBEsol": -0.14, "r²SCAN+rVV10": 0.21, "RPBE": -0.11}, {"member": "3 atoms", "note": "Its own record lists doubts.", "PBEsol": -0.02, "r²SCAN+rVV10": 0.28, "RPBE": -0.05}, {"member": "4 atoms", "note": "Its own record lists doubts.", "PBEsol": -0.06, "r²SCAN+rVV10": 0.21, "RPBE": -0.24}, {"member": "5 atoms", "note": "Its own record lists doubts.", "PBEsol": -0.03, "r²SCAN+rVV10": 0.35, "RPBE": -0.06}, {"member": "6 atoms", "note": "Its own record lists doubts.", "PBEsol": -0.16, "r²SCAN+rVV10": 0.24, "RPBE": -0.19}], "agreement": {"margin": 0.05, "all methods": {"on_each_member's_sign": {"agree": 0, "disagree": 4, "too_close_to_tell": 1}, "on_each_pair's_order": {"agree": 2, "disagree": 1, "too_close_to_tell": 7}}, "r²SCAN+rVV10 against PBEsol": {"on_each_member's_sign": {"agree": 0, "disagree": 3, "too_close_to_tell": 2}, "on_each_pair's_order": {"agree": 3, "disagree": 0, "too_close_to_tell": 7}, "mean_difference": 0.34, "mean_absolute_difference_as_percent_of_the_mean_size": 414.6, "mean_absolute_difference_in_changes_between_members_as_percent_of_their_mean_size": 87.2}, "RPBE against PBEsol": {"on_each_member's_sign": {"agree": 3, "disagree": 0, "too_close_to_tell": 2}, "on_each_pair's_order": {"agree": 3, "disagree": 1, "too_close_to_tell": 6}, "mean_difference": -0.048, "mean_absolute_difference_as_percent_of_the_mean_size": 73.2, "mean_absolute_difference_in_changes_between_members_as_percent_of_their_mean_size": 107.7}}}, {"quantity": "energy per atom over the bulk metal, in eV", "methods_and_checks": ["Slab DFT in our DFT code, on the lowest flat and heaped clusters that a search with learned potentials and DFT found. Each semilocal method relaxed those, and any hybrid's or VASP's values are single points. A positive binding is a gain. One that breaks or much stretches a bond of the slab counts as reacted, and is used only where no other was found, or where most clusters react. A cluster is heaped if an atom sits on top of others, or stands over 1.2 Å above one and clearly further from the slab, so an upright one counts. Any other is called flat, and can be tilted, puckered or even three-dimensional. Either may be a saddle. This method missed our own marks against measurements. In r²SCAN+rVV10, dimers' binding on metals had a median error of 47% (0.09 eV; always guessing the measured median gives 34%), too strong in 6 of 14, with the right sign in 10 of 11 changes over 0.1 eV. Lone atoms' binding, nearly all on metals, had a median error of 26% (0.53 eV; always guessing the measured median gives 15%), too strong in 21 of 26, with the right sign in 48 of 62 changes over 0.1 eV. Whether the flat cluster of six is the lower gave the observed wetting in 50 of 59 pairs, and wrongly said 'wets' in 9 and 'does not wet' in 0, while guessing that metals alone are wetted gets 50. No nitride, silica or passivated face was among these. The search can miss a form's lowest cluster, and the slab, its mesh or a sheet's cell can be too small. A search of twice the effort from another seed, on 25 random pairs whose surface mostly stays intact, ended over 0.1 eV lower for 8 of 129 structures and as much higher for 1 (by at most 1.2 eV, or 11% of that one's binding against free atoms). It found 6 forms that the first hadn't, and missed 3. With a denser mesh (and a metal one layer thicker) or a wider sheet, the binding per atom of 12 clusters of four against free atoms moved by at most 0.09 eV (2%). Heaped less flat moved by at most 0.11 eV (10% of its mean size), but for one case whose new search missed the lowest heap, by 2.0 eV."], "members": [{"member": "2 atoms", "note": "Its own record lists doubts.", "PBEsol": -1.42, "r²SCAN+rVV10": -1.19, "RPBE": -1.69}, {"member": "3 atoms", "note": "Its own record lists doubts.", "PBEsol": -1.44, "r²SCAN+rVV10": -1.25, "RPBE": -1.69}, {"member": "4 atoms", "note": "Its own record lists doubts.", "PBEsol": -1.44, "r²SCAN+rVV10": -1.26, "RPBE": -1.64}, {"member": "5 atoms", "note": "Its own record lists doubts.", "PBEsol": -1.45, "r²SCAN+rVV10": -1.3, "RPBE": -1.65}, {"member": "6 atoms", "note": "Its own record lists doubts.", "PBEsol": -1.43, "r²SCAN+rVV10": -1.3, "RPBE": -1.64}], "agreement": {"margin": 0.04, "all methods": {"on_each_member's_sign": {"agree": 5, "disagree": 0}, "on_each_pair's_order": {"agree": 0, "disagree": 3, "too_close_to_tell": 7}}, "r²SCAN+rVV10 against PBEsol": {"on_each_member's_sign": {"agree": 5, "disagree": 0}, "on_each_pair's_order": {"agree": 0, "disagree": 0, "too_close_to_tell": 10}, "mean_difference": 0.176, "mean_absolute_difference_as_percent_of_the_mean_size": 12.3, "mean_absolute_difference_in_changes_between_members_as_percent_of_their_mean_size": null}, "RPBE against PBEsol": {"on_each_member's_sign": {"agree": 5, "disagree": 0}, "on_each_pair's_order": {"agree": 0, "disagree": 0, "too_close_to_tell": 10}, "mean_difference": -0.226, "mean_absolute_difference_as_percent_of_the_mean_size": 15.7, "mean_absolute_difference_in_changes_between_members_as_percent_of_their_mean_size": null}}}]}